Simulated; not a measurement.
{"formula": "Lu11Y5O24", "space_group": "P1", "property": "band gap", "method": {"name": "HSE06, without phonons or spin–orbit coupling, but for the values that name the coupling", "program": "dft", "known_error": "In our tests on crystals other than halides to which it gave 4 to 6 eV, HSE06 missed 14 measured band gaps by 0.4 eV on average, nearly always too narrow, and 28 edges of absorption by as much, either way."}, "notes": ["The change that spin–orbit coupling makes to the gap is from HSE06 made self-consistent with it."], "structure": {"cell": {"a": 9.028, "b": 9.042, "c": 9.042, "alpha": 109.52, "beta": 109.45, "gamma": 109.41}, "sites": [["Lu", "1a", 0, 0, 0], ["Lu", "1a", 0.0011, 0.5001, 0.5024], ["Lu", "1a", 0.2473, 0.7806, 0.0295], ["Lu", "1a", 0.2516, 0.2852, 0.5383], ["Lu", "1a", 0.2836, 0.0335, 0.8172], ["Lu", "1a", 0.4664, 0.7502, 0.7844], ["Lu", "1a", 0.4975, 0.5643, 0.0638], ["Lu", "1a", 0.5005, 0.0684, 0.5697], ["Lu", "1a", 0.7168, 0.5331, 0.7526], ["Lu", "1a", 0.7489, 0.2827, 0.0324], ["Lu", "1a", 0.9661, 0.2509, 0.7842], ["Y", "1a", 0.0339, 0.817, 0.2834], ["Y", "1a", 0.2164, 0.5323, 0.2506], ["Y", "1a", 0.5319, 0.3139, 0.2836], ["Y", "1a", 0.7507, 0.7838, 0.5354], ["Y", "1a", 0.782, 0.0338, 0.3151], ["O", "1a", 0.0173, 0.0608, 0.2639], ["O", "1a", 0.0237, 0.297, 0.58], ["O", "1a", 0.0246, 0.0268, 0.7646], ["O", "1a", 0.2058, 0.7514, 0.7604], ["O", "1a", 0.2162, 0.511, 0.9873], ["O", "1a", 0.2408, 0.0475, 0.5705], ["O", "1a", 0.2627, 0.5223, 0.5055], ["O", "1a", 0.2792, 0.0501, 0.0736], ["O", "1a", 0.2978, 0.8201, 0.3049], ["O", "1a", 0.4773, 0.2723, 0.4947], ["O", "1a", 0.4794, 0.5434, 0.3032], ["O", "1a", 0.4898, 0.5122, 0.8064], ["O", "1a", 0.5093, 0.3142, 0.0184], ["O", "1a", 0.5163, 0.8237, 0.0618], ["O", "1a", 0.5225, 0.0112, 0.7949], ["O", "1a", 0.707, 0.0151, 0.5266], ["O", "1a", 0.7184, 0.7952, 0.7774], ["O", "1a", 0.7416, 0.2423, 0.2598], ["O", "1a", 0.7616, 0.3286, 0.8081], ["O", "1a", 0.7771, 0.7694, 0.2894], ["O", "1a", 0.7957, 0.5537, 0.5498], ["O", "1a", 0.9762, 0.5524, 0.2741], ["O", "1a", 0.9786, 0.7385, 0.9979], ["O", "1a", 0.9841, 0.2467, 0.0408]], "relaxed_in": "r²SCAN", "starting_structure": "a guess, made by putting other elements into another crystal's structure, and relaxing or resizing it with learned potentials"}, "values": {"band_gap_eV": 5.42, "gap_type": "direct", "valence_top_at": "Γ", "conduction_bottom_at": "Γ", "least_direct_gap_eV": 5.42, "band_gap_with_spin_orbit_eV": 5.39, "least_direct_gap_with_spin_orbit_eV": 5.39}, "ground_state": {"method": "r²SCAN", "program": "dft", "energy_above_hull_meV_per_atom": 3, "band_gap_eV": 4.21, "magnetic_order": "none"}, "run_times": {"this_property": ["HSE06 single point (40 atoms, 2×2×2 k-mesh): 26 s on 32 vCPUs (AMD EPYC).", "r²SCAN+SOC single point with band energies (40 atoms, 18 k-points, with a search for the band edges over many further k-points): 94 s on 16 vCPUs (AMD EPYC).", "HSE06 single point with band energies (40 atoms, 8 k-points, bands at 4 k-points): 89 s on 16 vCPUs (AMD EPYC).", "HSE06+SOC single point with band energies (40 atoms, 8 k-points, bands at 1 k-point): 5.2 min on 32 vCPUs (AMD EPYC).", "Together these used 3.8 vCPU-hours."]}}